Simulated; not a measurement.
{"title": "Ordered monolayers of R–COOH (R = octadecyl) on bare β-Ga₂O₃(010), rebuilt into ridges", "method": "Plane-wave PAW DFT in VASP 6.6.1, at 0 K with no vibrations. rev-vdW-DF2 relaxed the structures, and r²SCAN+rVV10, optB88-vdW and BEEF-vdW are single points on those. The three vdW-DFs use VASP's recommended PAW datasets at 500 eV, and r²SCAN+rVV10 harder ones at 600 eV. The single points have real-space projectors, a dipole correction and on a metal a finer mesh of k-points than the relaxations. Smearing is Gaussian, of 0.15 eV on a metal and otherwise 0.03, and energies are extrapolated to none. At each density, rigid molecules with extended chains were packed from random starts, the learned potential PET-MAD-S with D3 relaxed and varied the best of those, and DFT relaxed the lowest few. The free molecule is the lowest of up to four conformers, with its chain extended. A second search on the potential began from the lowest arrangements of the heads and their protons that it had found with ethyl tails.", "known_errors": "This kind of calculation missed our marks against measured monolayers, each of which was compared at its measured density, or else at the one with the lowest energy per molecule. For 33 layers the change of work function was off by 0.5 to 0.6 eV (69 to 87%, by the functional), mostly too negative, which is about as poor as guessing one value. Only 8 of those were measured from a clean face, and there rev-vdW-DF2 was off by 0.4 eV (56%). The tilts of 22 were off by 23° (109%), mostly too large. The thicknesses of 13 were off by 18%, and the densities of 18 by 19%, both mostly too small. The energies are unchecked. A second, harder search of 55 random layers found a packing over 0.1 eV lower for 3 of them, by up to 0.3 eV (16%). It moved their changes of work function, which depend strongly on the packing, by about 0.14 eV (12%) on average, and by up to 1.6 eV. Finer k-points moved 16 layers' energies by at most 0.02 eV (0.3% on average). The layer is a perfect crystal with at most three molecules in its cell, on a perfect face. So small a cell can space the heads unevenly, which overstates a layer's crowding. A real layer has disordered chains, domains and pinholes, and may rebuild the face, as thiolates do on Cu, Ag and Au by binding adatoms. The search started from the stated form of the head, with acidic protons free to move, so another form may be lower. No barrier to forming the layer, or to its falling apart, was calculated. The energies leave out the entropy that a gas loses on binding, and any solvent, so they don't by themselves say which density forms. ", "face": {"name": "bare β-Ga₂O₃(010), rebuilt into ridges", "made": "The slab was cut from the bulk crystal, with 6 planes, of which the lowest 2 are held. Its back is bare and relaxed. A wide search with a learned potential then found this form, in which a quarter of the top plane's Ga, each with two O, have moved on top of the rest, in rows, so that no Ga on that side has only three O. In rev-vdW-DF2, in our DFT code and a larger cell, it's 0.9 eV per nm² lower than the relaxed cut. It keeps the lattice constants of r²SCAN+rVV10, and was relaxed again in each layer's own cell.", "caveat": "A layer may bind the face as it was cut so much more strongly as to undo this form, which the search didn't try."}, "molecule": {"formula": "C₁₉H₃₈O₂", "smiles": "OC(=O)CCCCCCCCCCCCCCCCCC", "R": "octadecyl"}, "equation": "R–COOH → RCOO* + H*", "notation": "* marks what is on the face, and a negative energy is downhill from the clean face and the gas. The H* is on one of the face's anions. A tilt is from the face's normal, and the thickness runs from the clean face's highest atom to each molecule's highest, both other than H, and is averaged over the cell's molecules. The change of work function is that of the vacuum level over the face, against that under the slab. It leaves out band bending.", "layers": [{"molecules_per_nm²": 4.37, "area_per_molecule_Å²": 22.9, "molecules_in_the_cell": 3, "k_points": "2×3", "energy_of_the_equation_per_molecule_eV": {"rev-vdW-DF2": -3.29, "r²SCAN+rVV10": -3.58, "optB88-vdW": -4.03, "BEEF-vdW": -2.74}, "energy_per_area_in_rev-vdW-DF2_eV_per_nm²": -14.3, "change_of_work_function_eV": {"rev-vdW-DF2": -2.7, "r²SCAN+rVV10": -2.75, "optB88-vdW": -2.7, "BEEF-vdW": -2.66}, "tilt_of_each_tail_degrees": [39, 39, 40], "thickness_Å": 19.0, "gauche_bonds_within_the_cell's_tails": 0, "each_molecule's_bonds_to_the_face_Å": ["O–Ga 1.99, O–Ga 2.09", "O–Ga 2.00", "O–Ga 1.99, O–Ga 2.03, O–Ga 2.26"], "packings_relaxed_with_the_potential": 480, "DFT's_other_packings_above_it_eV_per_molecule": [0.02, 0.04, 0.2], "notes_on_the_results": {"doubts": ["One of the face's O has moved by 3.2 Å under the layer, and the values include that change of the face."]}}, {"molecules_per_nm²": 2.91, "area_per_molecule_Å²": 34.4, "molecules_in_the_cell": 2, "k_points": "2×3", "energy_of_the_equation_per_molecule_eV": {"rev-vdW-DF2": -3.54, "r²SCAN+rVV10": -3.88, "optB88-vdW": -4.29, "BEEF-vdW": -3.02}, "energy_per_area_in_rev-vdW-DF2_eV_per_nm²": -10.3, "change_of_work_function_eV": {"rev-vdW-DF2": -2.15, "r²SCAN+rVV10": -2.21, "optB88-vdW": -2.15, "BEEF-vdW": -2.11}, "tilt_of_each_tail_degrees": [59, 58], "thickness_Å": 12.5, "gauche_bonds_within_the_cell's_tails": 0, "each_molecule's_bonds_to_the_face_Å": ["O–Ga 1.95", "O–Ga 1.96, O–Ga 2.02"], "packings_relaxed_with_the_potential": 480, "DFT's_other_packings_above_it_eV_per_molecule": [0.05, 0.07]}, {"molecules_per_nm²": 1.46, "area_per_molecule_Å²": 68.7, "molecules_in_the_cell": 1, "k_points": "2×3", "energy_of_the_equation_per_molecule_eV": {"rev-vdW-DF2": -3.6, "r²SCAN+rVV10": -4.08, "optB88-vdW": -4.33, "BEEF-vdW": -2.97}, "energy_per_area_in_rev-vdW-DF2_eV_per_nm²": -5.2, "change_of_work_function_eV": {"rev-vdW-DF2": -1.05, "r²SCAN+rVV10": -1.08, "optB88-vdW": -1.05, "BEEF-vdW": -1.04}, "tilt_of_each_tail_degrees": [75], "thickness_Å": 6.4, "gauche_bonds_within_the_cell's_tails": 0, "each_molecule's_bonds_to_the_face_Å": ["O–Ga 1.97, O–Ga 2.00"], "packings_relaxed_with_the_potential": 240, "DFT's_other_packings_above_it_eV_per_molecule": [0.0, 0.28], "notes_on_the_results": {"doubts": ["One of the face's Ga has moved by 1.0 Å under the layer, and the values include that change of the face."]}}], "between_the_densities": {"molecules_per_nm²_with_the_lowest_energy_per_molecule": {"rev-vdW-DF2": 1.46, "r²SCAN+rVV10": 1.46, "optB88-vdW": 1.46, "BEEF-vdW": 2.91}, "one_density_is_within_0.05_eV_of_the_lowest_in_every_method": false, "energy_of_each_added_molecule_eV": {"from 1.46 to 2.91 per nm²": {"rev-vdW-DF2": -3.5, "r²SCAN+rVV10": -3.7, "optB88-vdW": -4.2, "BEEF-vdW": -3.1}, "from 2.91 to 4.37 per nm²": {"rev-vdW-DF2": -2.8, "r²SCAN+rVV10": -3.0, "optB88-vdW": -3.5, "BEEF-vdW": -2.2}}, "note": "An added molecule's energy is a small difference between two layers, which magnifies their errors several times."}, "structure_of_one_layer": {"molecules_per_nm²": 4.37, "cell_Å": [[2.884, 11.854, 0.0], [-5.797, 0.0, 0.0], [0.0, 0.0, 54.0]], "atoms_Å": ["Ga -2.88 7.38 1.37 held", "Ga -0.05 4.48 1.37 held", "Ga 1.46 10.06 1.40 held", "Ga -4.38 1.80 1.40 held", "O -1.26 7.88 1.00 held", "O -1.66 3.98 1.00 held", "O 1.37 8.22 1.04 held", "O -4.30 3.64 1.04 held", "O -4.34 0.07 1.01 held", "O 1.42 11.79 1.01 held", "Ga -1.46 0.98 2.49 held", "Ga -1.47 10.88 2.49 held", "Ga -2.79 4.06 2.47 held", "Ga -0.13 7.80 2.47 held", "O 0.07 2.01 2.72 held", "O -2.99 9.85 2.72 held", "O -2.98 2.07 2.68 held", "O 0.05 9.79 2.68 held", "O 0.10 5.85 2.57 held", "O -3.03 6.01 2.57 held", "Ga -2.93 6.92 4.22", "Ga -0.02 4.91 4.22", "Ga 1.55 9.96 4.22", "Ga -4.47 1.92 4.26", "O -1.31 7.79 4.10", "O -1.68 4.12 4.16", "O 1.30 7.96 4.16", "O -4.24 3.90 4.15", "O -1.43 11.84 4.13", "O -1.49 0.02 4.14", "Ga -1.49 1.02 5.72", "Ga -1.45 10.86 5.70", "Ga -2.85 4.05 5.76", "Ga -0.15 7.83 5.63", "O 0.09 1.97 5.73", "O -3.04 2.08 5.71", "O 0.12 9.79 5.66", "O 0.06 5.94 5.76", "O -2.91 5.99 5.81", "Ga -2.81 7.04 7.32", "Ga 0.08 4.96 7.33", "Ga 1.51 10.01 7.11", "Ga -4.50 1.96 7.27", "O -1.25 8.00 7.25", "O -1.48 3.95 7.27", "O -1.48 11.85 7.23", "Ga -1.68 2.75 8.65", "Ga -3.11 -0.18 8.65", "Ga -1.40 6.11 10.16", "Ga 0.01 8.12 8.78", "O -4.24 3.87 7.19", "O -0.00 6.05 8.85", "O -2.90 6.00 8.90", "O 1.42 8.03 7.32", "O -3.01 9.85 5.71", "O -1.56 0.02 7.28", "O -3.16 1.75 8.78", "O -0.01 1.97 8.78", "O 0.51 9.95 8.74", "O -1.47 8.05 10.14", "O -0.05 6.32 11.61", "C 0.89 7.20 11.53", "O 1.20 7.88 10.49", "C 1.68 7.47 12.79", "C 1.55 6.41 13.88", "C 2.75 6.43 14.83", "C 2.71 5.33 15.89", "C 3.95 5.34 16.79", "C 3.95 4.25 17.86", "C 5.19 4.29 18.75", "C 5.20 3.21 19.83", "C 6.45 3.27 20.71", "C 6.48 2.19 21.79", "C 7.74 2.25 22.67", "C 7.77 1.19 23.76", "C 9.03 1.25 24.63", "C 9.07 0.19 25.73", "C 10.32 0.27 26.60", "C 10.38 -0.78 27.71", "C 11.62 -0.65 28.59", "C 11.70 -1.69 29.70", "H 1.36 8.46 13.15", "H 2.73 7.60 12.49", "H 1.48 5.42 13.41", "H 0.61 6.55 14.45", "H 2.81 7.42 15.33", "H 3.67 6.33 14.23", "H 1.80 5.43 16.51", "H 2.63 4.34 15.39", "H 4.04 6.33 17.27", "H 4.86 5.24 16.16", "H 3.86 3.26 17.38", "H 3.04 4.36 18.49", "H 6.09 4.19 18.11", "H 5.27 5.29 19.22", "H 4.30 3.32 20.47", "H 5.12 2.21 19.36", "H 7.35 3.16 20.07", "H 6.53 4.27 21.18", "H 6.41 1.19 21.33", "H 5.59 2.30 22.44", "H 8.64 2.14 22.02", "H 7.82 3.26 23.13", "H 7.69 0.18 23.30", "H 6.88 1.30 24.41", "H 9.92 1.13 23.98", "H 9.12 2.25 25.08", "H 9.00 -0.82 25.27", "H 8.17 0.29 26.37", "H 11.22 0.17 25.96", "H 10.39 1.28 27.05", "H 9.47 -0.70 28.35", "H 10.34 -1.79 27.27", "H 12.52 -0.73 27.94", "H 11.65 0.37 29.02", "H 12.61 -1.57 30.31", "H 11.70 -2.72 29.28", "H 10.83 -1.61 30.37", "O -4.65 -0.38 9.91", "C -4.07 -0.20 11.07", "O -2.82 -0.05 11.15", "C -4.98 -0.18 12.27", "C -4.75 -1.36 13.24", "C -3.50 -1.23 14.11", "C -3.44 -2.33 15.18", "C -2.23 -2.23 16.10", "C -2.21 -3.31 17.18", "C -0.99 -3.25 18.10", "C -0.98 -4.33 19.18", "C 0.26 -4.29 20.07", "C 0.27 -5.37 21.15", "C 1.53 -5.33 22.03", "C 1.54 -6.40 23.12", "C 2.80 -6.36 23.99", "C 2.83 -7.42 25.09", "C 4.09 -7.35 25.95", "C 4.12 -8.38 27.09", "C 5.40 -8.30 27.93", "C 5.45 -9.34 29.05", "H -6.03 -0.19 11.92", "H -4.81 0.77 12.81", "H -4.70 -2.30 12.66", "H -5.63 -1.44 13.89", "H -3.50 -0.24 14.61", "H -2.59 -1.25 13.48", "H -4.36 -2.28 15.79", "H -3.46 -3.32 14.68", "H -2.20 -1.23 16.57", "H -1.30 -2.31 15.50", "H -2.26 -4.31 16.71", "H -3.14 -3.23 17.79", "H -0.07 -3.33 17.49", "H -0.95 -2.25 18.58", "H -1.89 -4.23 19.81", "H -1.05 -5.33 18.70", "H 1.16 -4.39 19.44", "H 0.33 -3.29 20.55", "H 0.18 -6.36 20.68", "H -0.63 -5.25 21.80", "H 2.42 -5.46 21.38", "H 1.62 -4.33 22.49", "H 1.45 -7.40 22.66", "H 0.65 -6.28 23.77", "H 3.69 -6.48 23.34", "H 2.90 -5.35 24.44", "H 2.74 -8.42 24.64", "H 1.94 -7.29 25.74", "H 4.98 -7.50 25.31", "H 4.20 -6.33 26.38", "H 3.24 -8.23 27.75", "H 4.02 -9.40 26.67", "H 6.28 -8.44 27.27", "H 5.49 -7.29 28.36", "H 6.38 -9.27 29.63", "H 5.38 -10.37 28.65", "H 4.60 -9.21 29.75", "O 3.28 5.25 11.63", "C 3.61 4.04 11.38", "O 4.31 3.85 10.30", "C 3.43 2.97 12.39", "C 4.67 3.02 13.32", "C 4.63 1.98 14.44", "C 5.87 2.06 15.34", "C 5.92 0.98 16.42", "C 7.16 1.07 17.32", "C 7.20 -0.02 18.39", "C 8.44 0.06 19.29", "C 8.48 -1.02 20.38", "C 9.72 -0.94 21.27", "C 9.76 -2.01 22.36", "C 11.02 -1.95 23.23", "C 11.06 -3.02 24.33", "C 12.32 -2.97 25.19", "C 12.36 -4.03 26.28", "C 13.61 -3.97 27.15", "C 13.65 -5.04 28.25", "C 14.90 -4.97 29.12", "H 3.35 1.98 11.91", "H 2.52 3.17 12.98", "H 4.76 4.04 13.75", "H 5.58 2.87 12.70", "H 4.55 0.97 14.00", "H 3.73 2.13 15.05", "H 6.79 1.98 14.71", "H 5.92 3.06 15.81", "H 5.88 -0.02 15.94", "H 5.01 1.05 17.05", "H 7.20 2.06 17.80", "H 8.07 1.00 16.69", "H 6.29 0.05 19.02", "H 7.17 -1.01 17.91", "H 9.35 -0.02 18.67", "H 8.48 1.06 19.77", "H 7.57 -0.93 21.01", "H 8.43 -2.02 19.91", "H 9.78 0.06 21.74", "H 10.63 -1.03 20.64", "H 8.87 -1.91 23.01", "H 9.69 -3.01 21.89", "H 11.11 -0.95 23.69", "H 11.92 -2.07 22.58", "H 10.17 -2.90 24.98", "H 10.96 -4.02 23.87", "H 12.41 -1.96 25.65", "H 13.21 -3.09 24.54", "H 11.46 -3.92 26.93", "H 12.27 -5.04 25.82", "H 14.51 -4.08 26.51", "H 13.69 -2.97 27.62", "H 12.75 -4.94 28.88", "H 13.58 -6.04 27.78", "H 14.90 -5.74 29.90", "H 14.98 -3.99 29.62", "H 15.81 -5.10 28.51", "H 0.06 1.09 9.23", "H -3.83 5.93 9.23", "H -2.35 8.44 9.94"]}, "run_times": ["rev-vdW-DF2 relaxation of a molecule in VASP, with the learned potential PET-MAD-S choosing the steps, 2 runs (59 atoms): 527 to 528 s each on 32 vCPUs (AMD EPYC).", "single points of a molecule in VASP, in rev-vdW-DF2, optB88-vdW, BEEF-vdW (59 atoms): 360 s on 32 vCPUs (Intel Xeon).", "single points of a molecule in VASP, in r²SCAN+rVV10 (59 atoms): 431 s on 32 vCPUs (AMD EPYC).", "search over packings with the learned potential PET-MAD-S and D3, 36 runs (82 to 237 atoms): 632 to 4,705 s each on 32 vCPUs (AMD EPYC, Intel Xeon).", "rev-vdW-DF2 relaxation in VASP, with the learned potential PET-MAD-S choosing the steps, 14 runs (60 to 237 atoms): 585 to 4,899 s each on 32 vCPUs (AMD EPYC, Intel Xeon).", "single points in VASP, in rev-vdW-DF2, optB88-vdW, BEEF-vdW, 4 runs (60 to 237 atoms): 1,218 to 2,078 s each on 32 vCPUs (AMD EPYC).", "single points in VASP, in r²SCAN+rVV10, 4 runs (60 to 237 atoms): 4,056 to 8,974 s each on 32 vCPUs (AMD EPYC, Intel Xeon).", "single points in VASP, in rev-vdW-DF2, with spin, 3 runs (119 to 237 atoms): 1,216 to 1,499 s each on 32 vCPUs (AMD EPYC, Intel Xeon).", "search over packings with the learned potential PET-MAD-S and D3, 19 runs (71 to 119 atoms): 241 to 863 s each on 16 vCPUs (AMD EPYC, Intel Xeon)."]}